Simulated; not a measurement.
{"material": "P-6m2 WN(0001) on Pnma SrZnO₂(001)", "family": "metals on semiconductors and insulators", "design": {"substrate": "SrZnO2", "film": "WN", "fit": 1}, "method": "One abrupt interface between two stoichiometric slabs in vacuum, at 0 K, with the film strained to the substrate. Indices are on the axes of each space group's standard setting. Each crystal was relaxed beforehand in r²SCAN+rVV10 in VASP. The learned potential PET-MAD ranked its faces and endings, and with D3 chose the arrangement, and but for magnetic metals and some other magnets set the film's thinning and inner displacements and each slab's far face, which DFT holds as they are. r²SCAN+rVV10 in our DFT code (PAW, 480 eV, dipole correction) relaxed up to 6 Å on each side of the interface, and the same atoms of each slab alone, for up to three pairs of endings. The values are those of the pair with the highest work of separation less the cost of its two cuts, which is the potential's less what the bare slabs gain in DFT. Band edges are those of the unstrained bulk crystals in HSE06, plus any spin–orbit shift from r²SCAN in VASP, lined up by the atoms' potentials in each slab's middle, and followed to the interface along any field there.", "check_against_measurements": {"summary": "The barriers were compared with published measurements on 249 pairs, whatever face was measured and with a pair's two barriers related by its measured gap, and were 0.45 eV off for electrons and 0.53 for holes (root mean square), with the largest misses on wide gaps. Their differences between two substrates under one metal beat predicting none, though for electrons only narrowly without the gaps of over 5 eV, but those between two metals on one substrate didn't: they were 0.44 eV off against 0.38, though 70% of those measured at 0.2 eV or more had the right sign. The works were compared with those of 62 pairs, mostly from liquid drops on ceramics or glass and then raised by 28% (the median by which the solid metals' calculated surface energies exceed their liquids' measured surface tensions), and were 0.76 J/m² too high on average, most of all on nitrides, SiC and diamond, and their differences were worse than predicting none (1.04 against 0.54 J/m²). The dipole is unchecked. Where two metals' barriers were calculated to differ by 0.65 eV or more, the measured difference was typically a third of that, so a ranking of metals is the calculation's, and may not hold in real contacts. The 25 electron barriers that were calculated at 0.6 eV or less, with 1.5 eV or more for holes, were 0.5 eV too low on average. About a fifth of the library was added after this comparison: most of its magnets, ordered alloys and semimetals, every crystal of over 24 atoms, and those with Pr, Nd or a noble gas. Eleven electron barriers with those metals, seven of them Cr's, were then 0.77 eV off, or 0.43 without Cr on BN, which was 2.2 eV too low. Three more were stopped unfinished.", "properties": {"electron barrier": {"bar": "missed, with an error in a change of substrate of 0.63 eV, against a bar of 0.40 and 1.31 for predicting no change", "least_change_taken_as_resolved": "0.65 eV"}, "hole barrier": {"bar": "missed, with an error in a change of substrate of 0.80 eV, against a bar of 0.40 and 1.71 for predicting no change", "least_change_taken_as_resolved": "0.8 eV"}}, "failed": {"a barrier's change between two metals on one substrate": "an error of 0.44 eV, against a bar of 0.40 and 0.38 for predicting no change", "work of separation": "an error in a change of 1.04 J/m², against a bar of 0.45 and 0.54 for predicting no change"}}, "known_limit": "Against measurements of liquid metals on crystals with a gap, this method's works of separation did worse than predicting no change. They are those of ideal, clean faces, and can be many times the measured ones, above all on diamond, SiC and nitrides.", "warnings": ["Nothing tests how far the two crystals would react in time, or whether this interface could be grown. Other faces, endings or oxygen contents can give very different values."], "caution": "Some of these results are doubtful; see the notes after them.", "substrate": {"formula": "SrZnO2", "space_group": "Pnma", "lattice_lengths_A": [5.791, 3.333, 11.318], "face": "(001)", "cells_in_the_ending": 1, "outer_planes_before_relaxing": "O, SrZn at 1.0 Å, O₂ at 2.4 Å", "on_the_relaxed_bare_face": "each element's outermost atom lies at a depth of 0.0 Å for O, 0.7 Å for Zn and 1.0 Å for Sr", "hse06_gap_eV": 3.86, "r2scan_rvv10_gap_without_spin_orbit_coupling_eV": 2.74, "spin_orbit_coupling_included": true, "bare_ionisation_energy_eV": 6.43, "bare_electron_affinity_eV": 2.58}, "film": {"formula": "WN", "space_group": "P-6m2", "lattice_lengths_A": [2.845, 2.845, 2.888], "face": "(0001)", "cells_in_the_ending": 1, "outer_planes_before_relaxing": "W, N at 1.4 Å, W at 2.9 Å", "on_the_relaxed_bare_face": "each element's outermost atom lies at a depth of 0.0 Å for W and 1.4 Å for N", "note": "The lattice lengths are the unstrained crystal's, and the bare levels the strained film's.", "bare_work_function_eV": 5.21}, "fit": "8 cells of WN(0001) on 3 of SrZnO₂(001), with [1-210] along [100], in 57.9 Å² and 160 atoms; the film is strained by +1.8% and +1.5% in the plane and −1.0% along its normal", "values": {"electron_barrier_eV": 0.21, "hole_barrier_eV": 3.64, "work_of_separation_J_per_m2": 3.01, "shortest_distance_across_A": 1.75, "interface_dipole_eV": 2.42}, "standard_errors": {"electron_barrier_eV": 0.2, "hole_barrier_eV": 0.2, "interface_dipole_eV": 0.2}, "definitions": {"electron_barrier_eV": "The substrate's conduction edge less the Fermi level.", "hole_barrier_eV": "The Fermi level less the substrate's valence edge.", "work_of_separation_J_per_m2": "The energy to part the interface into two relaxed slabs, with the film still strained.", "shortest_distance_across_A": "The shortest distance between an atom of the substrate and one of the film.", "interface_dipole_eV": "How far joining raises the film's levels against the substrate's, from where a common vacuum level puts them.", "standard_errors": "Rough allowances for tied endings, a field in a slab, charge in r²SCAN's bands or a semimetal's gap on the k-mesh. They aren't statistical, and leave out the method's own error."}, "search": ["the learned potential PET-MAD, with D3's dispersion, relaxed 32 placings of 2 pairs of endings, and has a work of separation of 2.32 J/m² for this one", "SrZnO₂ ends, before relaxing and in one cell of its face, in O, SrZn at 1.0 Å, O₂ at 2.4 Å", "WN ends, before relaxing and in one cell of its face, in W, N at 1.4 Å, W at 2.9 Å"], "other_endings": ["in the same DFT with WN ending in N, W at 1.4 Å, N at 2.9 Å, which ranks 1.80 J/m² behind: electron barrier 2.64 eV, hole barrier 1.22 eV, dipole +1.81 eV and work of separation 1.21 J/m², with a bare work function of 7.02 eV for WN and N–O nearest across (its joined cell's furthest atom, of O, moved 0.72 Å)"], "bonding": "shortest distance across 1.75 Å (W–O, the film's atom first); contacts within 1.17 times their covalent radii and 0.7 Å of both atoms' shortest: W–O 12.1 per nm² at 1.75–2.12 Å, W–Zn 8.6 per nm² at 2.45–2.66 Å", "structure": {"cell_A": [[0.0, 5.791, 0.0], [-9.999, 0.0, 0.0], [0.0, 0.0, 46.08]], "symbols": "O Zn Sr O O Sr Zn O O Zn Sr O O Sr Zn O O Zn Sr O O Sr Zn O O Zn Sr O O Sr Zn O O Zn Sr O O Sr Zn O O Zn Sr O O Sr Zn O O Zn Sr O O Sr Zn O O Zn Sr O O Sr Zn O O Zn Sr O O Sr Zn O O Zn Sr O O Sr Zn O O Zn Sr O O Sr Zn O O Zn Sr O O Sr Zn O N W N W N W N W N W N W N W N W N W N W N W N W N W N W N W N W N W N W N W N W N W N W N W N W N W N W N W N W N W N W N W N W", "substrate_atoms": 96, "positions_from_the_learned_potential_A": [[-4.17, 4.41, 6.59], [-5.83, 3.94, 7.29], [-4.17, 0.88, 7.54], [-5.83, 2.44, 8.59], [-5.83, 5.42, 8.91], [-4.17, 3.9, 10.02], [-5.83, 1.1, 10.15], [-4.16, 1.49, 11.12], [-5.83, 4.29, 12.01], [-4.17, 4.61, 13.03], [-5.83, 1.78, 13.04], [-4.17, 0.29, 14.3], [-4.17, 3.19, 14.47], [-5.83, 4.68, 15.73], [-4.17, 1.71, 15.74], [-5.83, 1.39, 16.76], [-4.17, 4.4, 17.67], [-5.83, 4.08, 18.69], [-4.17, 1.11, 18.7], [-5.83, 2.61, 19.96], [-5.83, 5.5, 20.13], [-4.17, 4.01, 21.38], [-5.83, 1.18, 21.4], [-4.17, 1.5, 22.42], [-5.83, 4.39, 23.35], [-4.15, 4.75, 24.3], [-5.82, 1.86, 24.34], [-4.12, 0.42, 25.62], [-4.17, 3.26, 25.72], [-5.83, 4.7, 26.81], [-4.19, 1.96, 27.21], [-5.84, 1.0, 27.83], [-0.83, 4.41, 6.59], [-2.5, 3.94, 7.29], [-0.83, 0.88, 7.54], [-2.5, 2.44, 8.59], [-2.5, 5.42, 8.91], [-0.83, 3.9, 10.02], [-2.5, 1.1, 10.15], [-0.83, 1.49, 11.12], [-2.5, 4.29, 12.01], [-0.83, 4.61, 13.03], [-2.5, 1.78, 13.04], [-0.83, 0.29, 14.3], [-0.83, 3.19, 14.47], [-2.5, 4.68, 15.73], [-0.83, 1.71, 15.74], [-2.5, 1.39, 16.76], [-0.83, 4.4, 17.67], [-2.5, 4.08, 18.69], [-0.83, 1.11, 18.7], [-2.5, 2.61, 19.96], [-2.5, 5.5, 20.13], [-0.83, 4.01, 21.38], [-2.5, 1.18, 21.4], [-0.83, 1.5, 22.42], [-2.49, 4.35, 23.33], [-0.84, 4.75, 24.3], [-2.48, 1.88, 24.39], [-0.83, 0.38, 25.62], [-0.85, 3.23, 25.8], [-2.48, 4.82, 26.86], [-0.86, 2.24, 27.49], [-2.54, 0.64, 28.78], [-7.5, 4.41, 6.59], [-9.16, 3.94, 7.29], [-7.5, 0.88, 7.54], [-9.17, 2.44, 8.59], [-9.17, 5.42, 8.91], [-7.5, 3.9, 10.02], [-9.16, 1.1, 10.15], [-7.5, 1.49, 11.12], [-9.17, 4.29, 12.01], [-7.5, 4.61, 13.03], [-9.17, 1.78, 13.04], [-7.5, 0.29, 14.3], [-7.5, 3.19, 14.47], [-9.17, 4.68, 15.73], [-7.5, 1.71, 15.74], [-9.17, 1.39, 16.76], [-7.5, 4.4, 17.67], [-9.17, 4.08, 18.69], [-7.5, 1.11, 18.7], [-9.17, 2.61, 19.96], [-9.17, 5.5, 20.13], [-7.5, 4.01, 21.38], [-9.17, 1.18, 21.4], [-7.5, 1.5, 22.42], [-9.18, 4.35, 23.35], [-7.51, 4.75, 24.28], [-9.2, 1.87, 24.37], [-7.54, 0.4, 25.61], [-7.51, 3.24, 25.72], [-9.17, 4.75, 26.82], [-7.46, 1.88, 27.14], [-8.9, 0.64, 28.6], [-1.62, 5.05, 39.49], [-3.29, 5.04, 38.39], [-1.63, 5.04, 36.84], [-3.29, 5.04, 35.49], [-1.62, 5.04, 34.08], [-3.28, 5.06, 32.63], [-1.58, 5.06, 31.26], [-3.36, 4.92, 29.9], [-9.12, 3.6, 39.49], [-0.79, 3.6, 38.39], [-9.12, 3.59, 36.84], [-0.79, 3.59, 35.49], [-9.13, 3.59, 34.09], [-0.79, 3.58, 32.62], [-9.08, 3.6, 31.29], [-0.77, 3.6, 29.83], [-1.62, 2.15, 39.49], [-3.29, 2.15, 38.39], [-1.63, 2.15, 36.84], [-3.29, 2.15, 35.49], [-1.62, 2.14, 34.08], [-3.27, 2.11, 32.63], [-1.62, 2.11, 31.25], [-3.31, 2.34, 29.78], [-9.12, 0.7, 39.49], [-0.79, 0.7, 38.39], [-9.12, 0.7, 36.84], [-0.79, 0.7, 35.49], [-9.13, 0.7, 34.1], [-0.78, 0.7, 32.62], [-9.1, 0.71, 31.32], [-0.66, 0.65, 29.76], [-6.62, 5.05, 39.49], [-8.29, 5.04, 38.39], [-6.62, 5.04, 36.84], [-8.29, 5.04, 35.49], [-6.62, 5.03, 34.1], [-8.28, 5.05, 32.67], [-6.59, 5.08, 31.31], [-8.23, 5.04, 29.93], [-4.12, 3.6, 39.49], [-5.79, 3.6, 38.39], [-4.13, 3.59, 36.84], [-5.79, 3.59, 35.49], [-4.12, 3.59, 34.1], [-5.8, 3.57, 32.66], [-4.12, 3.56, 31.38], [-5.74, 3.64, 29.94], [-6.62, 2.15, 39.49], [-8.29, 2.15, 38.39], [-6.62, 2.15, 36.84], [-8.29, 2.15, 35.49], [-6.62, 2.15, 34.1], [-8.28, 2.15, 32.66], [-6.64, 2.13, 31.28], [-8.29, 2.21, 29.83], [-4.12, 0.7, 39.49], [-5.79, 0.7, 38.39], [-4.13, 0.7, 36.84], [-5.79, 0.7, 35.49], [-4.11, 0.69, 34.1], [-5.79, 0.71, 32.67], [-4.18, 0.72, 31.29], [-5.78, 0.73, 29.75]], "relaxed_positions_A": [[-4.17, 4.41, 6.59], [-5.83, 3.94, 7.29], [-4.17, 0.88, 7.54], [-5.83, 2.44, 8.59], [-5.83, 5.42, 8.91], [-4.17, 3.9, 10.02], [-5.83, 1.1, 10.15], [-4.16, 1.49, 11.12], [-5.83, 4.29, 12.01], [-4.17, 4.61, 13.03], [-5.83, 1.78, 13.04], [-4.17, 0.29, 14.3], [-4.17, 3.19, 14.47], [-5.83, 4.68, 15.73], [-4.17, 1.71, 15.74], [-5.83, 1.39, 16.76], [-4.17, 4.4, 17.67], [-5.83, 4.08, 18.69], [-4.17, 1.11, 18.7], [-5.83, 2.61, 19.96], [-5.83, 5.5, 20.13], [-4.17, 4.01, 21.38], [-5.83, 1.18, 21.4], [-4.17, 1.5, 22.42], [-5.83, 4.65, 23.35], [-4.11, 5.72, 23.72], [-5.82, 2.53, 24.95], [-4.08, 0.9, 25.32], [-4.05, 3.71, 26.36], [-5.82, 5.34, 26.39], [-4.24, 3.43, 28.24], [-5.92, 1.43, 27.72], [-0.83, 4.41, 6.59], [-2.5, 3.94, 7.29], [-0.83, 0.88, 7.54], [-2.5, 2.44, 8.59], [-2.5, 5.42, 8.91], [-0.83, 3.9, 10.02], [-2.5, 1.1, 10.15], [-0.83, 1.49, 11.12], [-2.5, 4.29, 12.01], [-0.83, 4.61, 13.03], [-2.5, 1.78, 13.04], [-0.83, 0.29, 14.3], [-0.83, 3.19, 14.47], [-2.5, 4.68, 15.73], [-0.83, 1.71, 15.74], [-2.5, 1.39, 16.76], [-0.83, 4.4, 17.67], [-2.5, 4.08, 18.69], [-0.83, 1.11, 18.7], [-2.5, 2.61, 19.96], [-2.5, 5.5, 20.13], [-0.83, 4.01, 21.38], [-2.5, 1.18, 21.4], [-0.83, 1.5, 22.42], [-2.47, 4.69, 23.2], [-0.82, 5.75, 23.81], [-2.47, 2.69, 24.78], [-0.81, 0.98, 25.41], [-0.8, 3.87, 26.19], [-2.49, 5.63, 26.81], [-0.79, 3.27, 27.98], [-2.52, 0.84, 28.99], [-7.5, 4.41, 6.59], [-9.16, 3.94, 7.29], [-7.5, 0.88, 7.54], [-9.17, 2.44, 8.59], [-9.17, 5.42, 8.91], [-7.5, 3.9, 10.02], [-9.16, 1.1, 10.15], [-7.5, 1.49, 11.12], [-9.17, 4.29, 12.01], [-7.5, 4.61, 13.03], [-9.17, 1.78, 13.04], [-7.5, 0.29, 14.3], [-7.5, 3.19, 14.47], [-9.17, 4.68, 15.73], [-7.5, 1.71, 15.74], [-9.17, 1.39, 16.76], [-7.5, 4.4, 17.67], [-9.17, 4.08, 18.69], [-7.5, 1.11, 18.7], [-9.17, 2.61, 19.96], [-9.17, 5.5, 20.13], [-7.5, 4.01, 21.38], [-9.17, 1.18, 21.4], [-7.5, 1.5, 22.42], [-9.18, 4.69, 23.19], [-7.54, 5.72, 23.72], [-9.15, 2.71, 24.77], [-7.56, 0.9, 25.32], [-7.6, 3.73, 26.36], [-9.13, 5.67, 26.84], [-7.43, 3.44, 28.25], [-9.22, 0.8, 29.11], [-1.7, 5.19, 39.96], [-3.36, 5.19, 38.86], [-1.7, 5.19, 37.31], [-3.37, 5.19, 35.96], [-1.7, 5.19, 34.57], [-3.37, 5.19, 33.12], [-1.74, 5.2, 31.77], [-3.51, 5.3, 30.32], [-9.19, 3.75, 39.96], [-0.86, 3.74, 38.86], [-9.2, 3.74, 37.31], [-0.87, 3.74, 35.96], [-9.19, 3.73, 34.51], [-0.86, 3.72, 33.13], [-9.17, 3.75, 31.67], [-0.9, 3.77, 30.38], [-1.7, 2.3, 39.96], [-3.36, 2.3, 38.86], [-1.7, 2.3, 37.31], [-3.37, 2.3, 35.96], [-1.69, 2.29, 34.55], [-3.38, 2.29, 33.14], [-1.71, 2.28, 31.78], [-3.38, 2.18, 30.36], [-9.19, 0.85, 39.96], [-0.86, 0.85, 38.86], [-9.2, 0.85, 37.31], [-0.87, 0.85, 35.96], [-9.2, 0.85, 34.56], [-0.9, 0.83, 33.11], [-9.23, 0.82, 31.78], [-0.9, 0.89, 30.35], [-6.69, 5.19, 39.96], [-8.36, 5.19, 38.86], [-6.7, 5.19, 37.31], [-8.37, 5.19, 35.96], [-6.7, 5.18, 34.57], [-8.38, 5.19, 33.13], [-6.74, 5.17, 31.86], [-8.29, 5.22, 30.35], [-4.19, 3.75, 39.96], [-5.86, 3.74, 38.86], [-4.2, 3.74, 37.31], [-5.87, 3.74, 35.96], [-4.21, 3.75, 34.53], [-5.89, 3.71, 33.13], [-4.21, 3.74, 31.73], [-5.81, 3.94, 30.3], [-6.69, 2.3, 39.96], [-8.36, 2.3, 38.86], [-6.7, 2.3, 37.31], [-8.37, 2.3, 35.96], [-6.71, 2.29, 34.56], [-8.35, 2.3, 33.11], [-6.7, 2.31, 31.76], [-8.38, 2.24, 30.37], [-4.19, 0.85, 39.96], [-5.86, 0.85, 38.86], [-4.2, 0.85, 37.31], [-5.87, 0.85, 35.96], [-4.19, 0.84, 34.57], [-5.89, 0.85, 33.06], [-4.22, 0.84, 31.84], [-5.89, 1.25, 29.46]], "largest_force_eV_per_A": 0.059}, "notes_on_the_results": {"warnings": ["The Fermi level has reached r²SCAN's own conduction band, whose carriers hold it back, so the barriers are less sure. The edges are read just behind the relaxed atoms.", "The joined cell has rearranged, moving an atom of Zn in SrZnO₂ by 2.1 Å, and another search could end elsewhere.", "The crystals have begun to react or mix, and the values include that. These atoms have lost at least half of their shortest bonds to their own crystal, and are bonded to the other: 3 Zn of SrZnO₂ (from O to W), 3 O of SrZnO₂ (from Zn to W) and 1 W of WN (from N to O)."]}, "run_times": ["structure search with the learned potential PET-MAD and D3 (160 atoms): 303 s on 16 vCPUs (AMD EPYC).", "r²SCAN+rVV10 potentials and edges of a bulk crystal in our DFT code (16 atoms): 10 s on 16 vCPUs (Intel Xeon).", "HSE06 band edges of a bulk crystal in our DFT code (16 atoms): 8 s on 16 vCPUs (AMD EPYC).", "r²SCAN+rVV10 relaxation of a slab in our DFT code, 6 runs (64 to 160 atoms): 68 to 1,699 s each on 16 vCPUs (AMD EPYC, Intel Xeon).", "r²SCAN+rVV10 single point of a slab in our DFT code, 2 runs (160 atoms): 183 to 413 s each on 60 vCPUs (AMD EPYC, Intel Xeon).", "r²SCAN+rVV10 single point of a slab in our DFT code, 3 runs (64 to 96 atoms): 44 to 196 s each on 16 vCPUs (AMD EPYC, Intel Xeon)."]}